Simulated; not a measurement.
{"formula": "Gd3Lu13O24", "space_group": "C2", "property": "effective masses", "method": {"name": "r²SCAN without spin–orbit coupling or phonons, as the bare bands' conductivity masses, averaged over each edge's carriers at 300 K", "program": "The DFT code and BoltzTraP2 26.3.1", "known_error": "We have no test on magnets or on bands as narrow as its holes', whose masses depend strongly on the functional, and whose real carriers often hop as small polarons."}, "notes": ["A carrier's mass is the harmonic mean over directions.", "The distance to the next band is the least at one k-point, among the states within 0.1 eV of the edge.", "A density-of-states mass is that of one band with both spins which would hold as many carriers.", "Spin–orbit coupling on its heavy atoms can change the masses markedly.", "r²SCAN puts lutetium's filled 4f level too high, so it may form the valence top here or mix into it, where a real crystal's doesn't.", "The moments are held in their order, which a real crystal may have lost at 300 K. Another order, even of nearly the same energy, can halve or double a heavy mass.", "The remaining notes are on the crystal's structure and ground state.", "The gap in r²SCAN is typically 20 to 30% too narrow, by our tests.", "r²SCAN can choose the wrong magnetic order, or give one to a crystal that really has none."], "caution": "The crystal's structure or ground state is in some doubt; see the notes after the results.", "structure": {"cell": {"a": 14.74, "b": 10.445, "c": 10.434, "beta": 134.88}, "sites": [["Gd", "2a", 0, 0, 0], ["Gd", "4c", 0.2174, 0.5307, 0.968], ["Lu", "2a", 0, 0.4956, 0], ["Lu", "2b", 0, 0.0642, 0.5], ["Lu", "2b", 0, 0.5657, 0.5], ["Lu", "4c", 0.003, 0.7795, 0.2525], ["Lu", "4c", 0.0039, 0.283, 0.2568], ["Lu", "4c", 0.2179, 0.0317, 0.4691], ["Lu", "4c", 0.2494, 0.28, 0.7814], ["Lu", "4c", 0.2488, 0.7824, 0.7141], ["O", "4c", 0.0965, 0.4103, 0.7015], ["O", "4c", 0.0963, 0.6514, 0.991], ["O", "4c", 0.0973, 0.9114, 0.4882], ["O", "4c", 0.1015, 0.1547, 0.2144], ["O", "4c", 0.1258, 0.1429, 0.7763], ["O", "4c", 0.1287, 0.9148, 0.9754], ["O", "4c", 0.13, 0.6391, 0.4775], ["O", "4c", 0.1305, 0.4244, 0.2828], ["O", "4c", 0.1367, 0.3726, 0.0188], ["O", "4c", 0.1375, 0.6877, 0.755], ["O", "4c", 0.1425, 0.182, 0.5237], ["O", "4c", 0.1466, 0.8782, 0.2696]], "relaxed_in": "r²SCAN", "starting_structure": "a guess, made by putting other elements into another crystal's structure, and relaxing or resizing it with learned potentials"}, "values": {"electron_mass_mₑ": 0.51, "electron_masses_by_direction_mₑ": {"at 3° from a": 0.5, "across that direction": 0.51}, "electron_density_of_states_mass_mₑ": 0.48, "effective_density_of_conduction_states_at_300_K_per_cm3": 8.4e+18, "conduction_bottom_at": "Γ", "distance_to_the_next_conduction_band_of_its_spin_eV": 0.62, "distance_to_the_conduction_bottom_of_the_other_spin_eV": 0.0, "hole_mass_mₑ": 4.3, "hole_masses_by_direction_mₑ": {"along b": 4.1, "at 5° from a": 4.2, "at 5° from the normal to the ab plane": 4.8}, "hole_density_of_states_mass_mₑ": 3.8, "effective_density_of_valence_states_at_300_K_per_cm3": 1.8e+20, "valence_top_at": "Γ", "distance_to_the_next_valence_band_of_its_spin_eV": 0.0, "distance_to_the_valence_top_of_the_other_spin_eV": 0.04}, "ground_state": {"method": "r²SCAN", "program": "dft", "energy_above_hull_meV_per_atom": 6, "magnetic_order": "ferrimagnetic", "kind_of_order_is_decided_in_this_method": false}, "notes_on_the_results": {"notes": ["The remaining notes are on the crystal's structure and ground state.", "The magnetic order is undecided, since the lowest states are too close to rank with confidence."]}, "run_times": {"this_property": ["r²SCAN single point with band energies, 11 runs (40 atoms, 72 k-points, spin-polarised): from 3.5 min (bands at 32 k-points) to 5.5 min (bands at 104 k-points) on 16 vCPUs (AMD EPYC), summing to 53 min.", "BoltzTraP2, band interpolation and Boltzmann transport (40 atoms, 30 bands, 374 irreducible k-points): 10 s on 4 vCPUs (AMD EPYC).", "Together these used 14 vCPU-hours."]}}